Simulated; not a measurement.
{"series": "Pairs of Y on a site of Zr with a defect on a site of O in zircon-type ZrSiO4, at the charge +1", "what_changes": "the partner", "about": "These values are gathered from the members' own records, and the series may have further members that aren't given here. A pair of members is compared in the methods that have both. The methods disagree on it if two put it in opposite orders, each by more than any stated margin, and it's otherwise too close to tell if one is within that margin. Signs are counted likewise. A percentage is null where the mean size is within the margin. Agreement between methods doesn't show that they're right.", "quantities": [{"quantity": "the relaxation volume with the Fermi level tied to the conduction band's edge, in Å³", "methods_and_checks": ["Plane-wave PAW DFT, from supercells' stresses, with each method on its own lattice. Against measurements, and as a share of their mean size, HSE06 missed the volumes of 12 dopants in Si, Ge, GaAs and diamond by 20% on average, the pressure shifts of 16 levels in Si, Ge, GaAs and InP by 19%, and the traceless dipoles of 6 defects in Si and diamond by 26%, with every clear sign right. Most of those levels' shifts are largely the band's own. No other host was checked, and so no oxide or nitride."], "members": [{"member": "F on a site of O", "HSE06": 13.8, "DD-r²SCAN": 14.2, "HSEsol": 12.8}, {"member": "a vacancy of O", "HSE06": 12.4, "DD-r²SCAN": 12.0, "r²SCAN": 12.0}], "agreement": {"margin": 0.7, "all methods": {"on_each_member's_sign": {"agree": 2, "disagree": 0}, "on_each_pair's_order": {"agree": 1, "disagree": 0}}, "DD-r²SCAN against HSE06": {"on_each_member's_sign": {"agree": 2, "disagree": 0}, "on_each_pair's_order": {"agree": 1, "disagree": 0}, "mean_difference": 0.0, "mean_absolute_difference_as_percent_of_the_mean_size": 3.1, "mean_absolute_difference_in_changes_between_members_as_percent_of_their_mean_size": 57.1}}}]}